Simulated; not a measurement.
{"series": "Reactions with TiCl4 in the gas: exchange of ligands, by its Ti–Cl, at a precursor's H", "what_changes": "the precursor, which may be a fragment of one or the product of its earlier exchanges, and may never have been made", "about": "These values are gathered from the members' own records, and the series may have further members that aren't given here. A pair of members is compared in the methods that have both. The methods disagree on it if two put it in opposite orders, each by more than any stated margin, and it's otherwise too close to tell if one is within that margin. Signs are counted likewise. A percentage is null where the mean size is within the margin. Agreement between methods doesn't show that they're right.", "quantities": [{"quantity": "the reaction's enthalpy at 298 K, in kJ/mol", "methods_and_checks": ["Single points in def2-TZVPD in PySCF, on ωB97X-D3(BJ) structures (or in a few cases ωB97X-V's) that the learned potential OrbMol-v2 proposed, with harmonic thermal terms. Each is one reaction of free molecules in the gas, which was listed by rule, and the pair may react faster in another way. Against measurements on small molecules, ωB97M-V missed three of our five marks. Its reaction enthalpies are off by 7 kJ/mol on average (8%) in 27 cases with no transition metal, which passed, and by 20 (24%) in 14 with one, which missed. Its 16 rates of abstraction are off threefold on average, which passed. Its 12 other rates are off twentyfold, and their changes between like cases by 106%, which missed. The worst are its only two of transition metals: Ti(NMe2)4 with NH3 is ten million times too slow, for no known reason, and Fe(CO)4 with H2, which changes spin, 20,000 times too fast. Its 20 activation energies are off by 7 kJ/mol (42%), which missed. In that order CCSD(T), which lacks that Ti case, is off by 6%, 16%, elevenfold, eightfold and 21%. Four more cases have no calculated rate. Nearly all the rates are of silanes and germanes, and none is of Mo, W, Ru, Rh or Ir, nor of an exchange between centres, a silylation, an addition to an oxo or a transfer of O."], "members": [{"member": "GeH4 + TiCl4 → GeH3Cl + TiHCl3", "ωB97M-V": 94.7, "PW6B95-D3(BJ)": 106.8, "PBE0-D3(BJ)": 108.5, "r²SCAN-D4": 121.5}, {"member": "MoH2Cp2 + TiCl4 → MoHCp2Cl + TiHCl3 (Cp is cyclopentadienyl, C5H5)", "ωB97M-V": 99.7, "PW6B95-D3(BJ)": 107.9, "PBE0-D3(BJ)": 114.7, "r²SCAN-D4": 123.5}, {"member": "SiH2I2 + TiCl4 → SiHClI2 + TiHCl3", "note": "Its own record has doubts.", "ωB97M-V": 71.6, "PW6B95-D3(BJ)": 84.6, "PBE0-D3(BJ)": 86.1, "r²SCAN-D4": 97.0}, {"member": "SiH3N(CH3)2 + TiCl4 → SiH2ClN(CH3)2 + TiHCl3", "ωB97M-V": 45.9, "PW6B95-D3(BJ)": 59.9, "PBE0-D3(BJ)": 60.4, "r²SCAN-D4": 71.2}, {"member": "SiHCl3 + TiCl4 → SiCl4 + TiHCl3", "ωB97M-V": 72.1, "PW6B95-D3(BJ)": 86.9, "PBE0-D3(BJ)": 87.5, "r²SCAN-D4": 97.6}, {"member": "WH2Cp2 + TiCl4 → WHCp2Cl + TiHCl3 (Cp is cyclopentadienyl, C5H5)", "ωB97M-V": 94.2, "PW6B95-D3(BJ)": 103.8, "PBE0-D3(BJ)": 109.8, "r²SCAN-D4": 119.7}], "agreement": {"margin": 4.0, "all methods": {"on_each_member's_sign": {"agree": 6, "disagree": 0}, "on_each_pair's_order": {"agree": 11, "disagree": 0, "too_close_to_tell": 4}}, "PW6B95-D3(BJ) against ωB97M-V": {"on_each_member's_sign": {"agree": 6, "disagree": 0}, "on_each_pair's_order": {"agree": 12, "disagree": 0, "too_close_to_tell": 3}, "mean_difference": 12.0, "mean_absolute_difference_as_percent_of_the_mean_size": 15.0, "mean_absolute_difference_in_changes_between_members_as_percent_of_their_mean_size": 13.1}, "PBE0-D3(BJ) against ωB97M-V": {"on_each_member's_sign": {"agree": 6, "disagree": 0}, "on_each_pair's_order": {"agree": 13, "disagree": 0, "too_close_to_tell": 2}, "mean_difference": 14.8, "mean_absolute_difference_as_percent_of_the_mean_size": 18.6, "mean_absolute_difference_in_changes_between_members_as_percent_of_their_mean_size": 3.4}, "r²SCAN-D4 against ωB97M-V": {"on_each_member's_sign": {"agree": 6, "disagree": 0}, "on_each_pair's_order": {"agree": 11, "disagree": 0, "too_close_to_tell": 4}, "mean_difference": 25.4, "mean_absolute_difference_as_percent_of_the_mean_size": 31.8, "mean_absolute_difference_in_changes_between_members_as_percent_of_their_mean_size": 4.4}}}, {"quantity": "the enthalpy of the fastest path's highest saddle over the free reactants at 298 K, in kJ/mol", "methods_and_checks": ["Single points in def2-TZVPD in PySCF, on ωB97X-D3(BJ) structures (or in a few cases ωB97X-V's) that the learned potential OrbMol-v2 proposed, with harmonic thermal terms. Each is one reaction of free molecules in the gas, which was listed by rule, and the pair may react faster in another way. Against measurements on small molecules, ωB97M-V missed three of our five marks. Its reaction enthalpies are off by 7 kJ/mol on average (8%) in 27 cases with no transition metal, which passed, and by 20 (24%) in 14 with one, which missed. Its 16 rates of abstraction are off threefold on average, which passed. Its 12 other rates are off twentyfold, and their changes between like cases by 106%, which missed. The worst are its only two of transition metals: Ti(NMe2)4 with NH3 is ten million times too slow, for no known reason, and Fe(CO)4 with H2, which changes spin, 20,000 times too fast. Its 20 activation energies are off by 7 kJ/mol (42%), which missed. In that order CCSD(T), which lacks that Ti case, is off by 6%, 16%, elevenfold, eightfold and 21%. Four more cases have no calculated rate. Nearly all the rates are of silanes and germanes, and none is of Mo, W, Ru, Rh or Ir, nor of an exchange between centres, a silylation, an addition to an oxo or a transfer of O."], "members": [{"member": "GeH4 + TiCl4 → GeH3Cl + TiHCl3", "ωB97M-V": 142.0, "PW6B95-D3(BJ)": 134.3, "PBE0-D3(BJ)": 132.1, "r²SCAN-D4": 140.5}, {"member": "MoH2Cp2 + TiCl4 → MoHCp2Cl + TiHCl3 (Cp is cyclopentadienyl, C5H5)", "ωB97M-V": 78.4, "PW6B95-D3(BJ)": 68.4, "PBE0-D3(BJ)": 73.9, "r²SCAN-D4": 86.2}, {"member": "SiH2I2 + TiCl4 → SiHClI2 + TiHCl3", "note": "Its own record has doubts.", "ωB97M-V": 110.6, "PW6B95-D3(BJ)": 95.4, "PBE0-D3(BJ)": 91.9, "r²SCAN-D4": 101.1}, {"member": "SiH3N(CH3)2 + TiCl4 → SiH2ClN(CH3)2 + TiHCl3", "ωB97M-V": 44.5, "PW6B95-D3(BJ)": 32.7, "PBE0-D3(BJ)": 37.6, "r²SCAN-D4": 48.5}, {"member": "SiHCl3 + TiCl4 → SiCl4 + TiHCl3", "ωB97M-V": 125.9, "PW6B95-D3(BJ)": 115.6, "PBE0-D3(BJ)": 111.8, "r²SCAN-D4": 119.6}, {"member": "WH2Cp2 + TiCl4 → WHCp2Cl + TiHCl3 (Cp is cyclopentadienyl, C5H5)", "ωB97M-V": 85.0, "PW6B95-D3(BJ)": 73.1, "PBE0-D3(BJ)": 77.4, "r²SCAN-D4": 89.8}], "agreement": {"margin": 4.0, "all methods": {"on_each_member's_sign": {"agree": 6, "disagree": 0}, "on_each_pair's_order": {"agree": 14, "disagree": 0, "too_close_to_tell": 1}}, "PW6B95-D3(BJ) against ωB97M-V": {"on_each_member's_sign": {"agree": 6, "disagree": 0}, "on_each_pair's_order": {"agree": 15, "disagree": 0}, "mean_difference": -11.1, "mean_absolute_difference_as_percent_of_the_mean_size": 11.4, "mean_absolute_difference_in_changes_between_members_as_percent_of_their_mean_size": 6.8}, "PBE0-D3(BJ) against ωB97M-V": {"on_each_member's_sign": {"agree": 6, "disagree": 0}, "on_each_pair's_order": {"agree": 14, "disagree": 0, "too_close_to_tell": 1}, "mean_difference": -10.3, "mean_absolute_difference_as_percent_of_the_mean_size": 10.5, "mean_absolute_difference_in_changes_between_members_as_percent_of_their_mean_size": 14.5}, "r²SCAN-D4 against ωB97M-V": {"on_each_member's_sign": {"agree": 6, "disagree": 0}, "on_each_pair's_order": {"agree": 14, "disagree": 0, "too_close_to_tell": 1}, "mean_difference": -0.117, "mean_absolute_difference_as_percent_of_the_mean_size": 5.8, "mean_absolute_difference_in_changes_between_members_as_percent_of_their_mean_size": 19.1}}}]}